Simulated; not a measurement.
{"series": "Adsorption of the chlorosilanes on Si₀.₅Ge₀.₅(100), with OH on each dimer's Si and H on its Ge, on alternate sides of the row", "what_changes": "the number of Cl", "about": "These values are gathered from the members' own records, and the series may have further members that aren't given here. A pair of members is compared in the methods that have both. The methods disagree on it if two put it in opposite orders, each by more than any stated margin, and it's otherwise too close to tell if one is within that margin. Signs are counted likewise. A percentage is null where the mean size is within the margin. Agreement between methods doesn't show that they're right.", "quantities": [{"quantity": "adsorption energy, in eV", "methods_and_checks": ["Plane-wave PAW DFT, with one adsorbate in a periodic slab's cell. A learned potential proposed the poses, r²SCAN+rVV10 relaxed the best, and the other functionals took its lowest structure, which they relaxed again on metals and left as it was elsewhere, so another form may be lower in them. Each value is for the lowest structure found in which the adsorbate stays whole, counted from the clean slab and the free adsorbate, and is negative for binding. A member that reacted in every start, or in effect in its lowest structure, is missing. Reactions weren't searched for and no barrier was calculated, so a member with no remark on a lower product may be only metastable too. Members can also differ in their cell, as each one's coverage shows, and unlike surfaces in their slab's thickness and in how fully they're ended."], "members": [{"member": "SiH4", "note": "0.8 per nm²; no bond to the surface; its class is unchecked against measurements", "r²SCAN+rVV10": -0.29, "rev-vdW-DF2": -0.27, "RPBE-D3": -0.24, "HSE06-D3": -0.37, "ωB97M-V": -0.35}, {"member": "SiH2Cl2", "note": "0.8 per nm²; hydrogen-bonded; its class is unchecked against measurements", "r²SCAN+rVV10": -0.51, "rev-vdW-DF2": -0.47, "RPBE-D3": -0.45, "HSE06-D3": -0.62, "ωB97M-V": -0.57}, {"member": "SiHCl3", "note": "0.8 per nm²; hydrogen-bonded; the search also met a lower product of a reaction, at -1.00 eV in r²SCAN+rVV10; its class is unchecked against measurements", "r²SCAN+rVV10": -0.46, "rev-vdW-DF2": -0.43, "RPBE-D3": -0.42, "HSE06-D3": -0.58, "ωB97M-V": -0.52}, {"member": "SiCl4", "note": "0.8 per nm²; hydrogen-bonded; its class is unchecked against measurements", "r²SCAN+rVV10": -0.36, "rev-vdW-DF2": -0.33, "RPBE-D3": -0.37, "HSE06-D3": -0.46, "ωB97M-V": -0.4}], "agreement": {"margin": 0.05, "all methods": {"on_each_member's_sign": {"agree": 4, "disagree": 0}, "on_each_pair's_order": {"agree": 3, "disagree": 0, "too_close_to_tell": 3}}, "rev-vdW-DF2 against r²SCAN+rVV10": {"on_each_member's_sign": {"agree": 4, "disagree": 0}, "on_each_pair's_order": {"agree": 5, "disagree": 0, "too_close_to_tell": 1}, "mean_difference": 0.03, "mean_absolute_difference_as_percent_of_the_mean_size": 7.4, "mean_absolute_difference_in_changes_between_members_as_percent_of_their_mean_size": 7.9}, "RPBE-D3 against r²SCAN+rVV10": {"on_each_member's_sign": {"agree": 4, "disagree": 0}, "on_each_pair's_order": {"agree": 4, "disagree": 0, "too_close_to_tell": 2}, "mean_difference": 0.035, "mean_absolute_difference_as_percent_of_the_mean_size": 9.9, "mean_absolute_difference_in_changes_between_members_as_percent_of_their_mean_size": 28.9}, "HSE06-D3 against r²SCAN+rVV10": {"on_each_member's_sign": {"agree": 4, "disagree": 0}, "on_each_pair's_order": {"agree": 5, "disagree": 0, "too_close_to_tell": 1}, "mean_difference": -0.102, "mean_absolute_difference_as_percent_of_the_mean_size": 25.3, "mean_absolute_difference_in_changes_between_members_as_percent_of_their_mean_size": 17.1}, "ωB97M-V against r²SCAN+rVV10": {"on_each_member's_sign": {"agree": 4, "disagree": 0}, "on_each_pair's_order": {"agree": 4, "disagree": 0, "too_close_to_tell": 2}, "mean_difference": -0.055, "mean_absolute_difference_as_percent_of_the_mean_size": 13.6, "mean_absolute_difference_in_changes_between_members_as_percent_of_their_mean_size": 7.9}}}]}